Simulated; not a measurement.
{"material": "R-3m PdCoO₂(0001) on P2₁/m ZrS₃(001)", "family": "metals on semiconductors and insulators", "design": {"substrate": "ZrS3", "film": "PdCoO2", "fit": 1}, "method": "One abrupt interface between two stoichiometric slabs in vacuum, at 0 K, with the film strained to the substrate. Indices are on the axes of each space group's standard setting. Each crystal was relaxed beforehand in r²SCAN+rVV10 in VASP. The learned potential PET-MAD ranked its faces and endings, and with D3 chose the arrangement, and but for magnetic metals and some other magnets set the film's thinning and inner displacements and each slab's far face, which DFT holds as they are. r²SCAN+rVV10 in our DFT code (PAW, 480 eV, dipole correction) relaxed up to 6 Å on each side of the interface, and the same atoms of each slab alone, for up to three pairs of endings. The values are those of the pair with the highest work of separation less the cost of its two cuts, which is the potential's less what the bare slabs gain in DFT. Band edges are those of the unstrained bulk crystals in HSE06, plus any spin–orbit shift from r²SCAN in VASP, lined up by the atoms' potentials in each slab's middle, and followed to the interface along any field there.", "check_against_measurements": {"summary": "The barriers were compared with published measurements on 249 pairs, whatever face was measured and with a pair's two barriers related by its measured gap, and were 0.45 eV off for electrons and 0.53 for holes (root mean square), with the largest misses on wide gaps. Their differences between two substrates under one metal beat predicting none, though for electrons only narrowly without the gaps of over 5 eV, but those between two metals on one substrate didn't: they were 0.44 eV off against 0.38, though 70% of those measured at 0.2 eV or more had the right sign. The works were compared with those of 62 pairs, mostly from liquid drops on ceramics or glass and then raised by 28% (the median by which the solid metals' calculated surface energies exceed their liquids' measured surface tensions), and were 0.76 J/m² too high on average, most of all on nitrides, SiC and diamond, and their differences were worse than predicting none (1.04 against 0.54 J/m²). The dipole is unchecked. Where two metals' barriers were calculated to differ by 0.65 eV or more, the measured difference was typically a third of that, so a ranking of metals is the calculation's, and may not hold in real contacts. The 25 electron barriers that were calculated at 0.6 eV or less, with 1.5 eV or more for holes, were 0.5 eV too low on average. About a fifth of the library was added after this comparison: most of its magnets, ordered alloys and semimetals, every crystal of over 24 atoms, and those with Pr, Nd or a noble gas. Eleven electron barriers with those metals, seven of them Cr's, were then 0.77 eV off, or 0.43 without Cr on BN, which was 2.2 eV too low. Three more were stopped unfinished.", "properties": {"electron barrier": {"bar": "missed, with an error in a change of substrate of 0.63 eV, against a bar of 0.40 and 1.31 for predicting no change", "least_change_taken_as_resolved": "0.65 eV"}, "hole barrier": {"bar": "missed, with an error in a change of substrate of 0.80 eV, against a bar of 0.40 and 1.71 for predicting no change", "least_change_taken_as_resolved": "0.8 eV"}}, "failed": {"a barrier's change between two metals on one substrate": "an error of 0.44 eV, against a bar of 0.40 and 0.38 for predicting no change", "work of separation": "an error in a change of 1.04 J/m², against a bar of 0.45 and 0.54 for predicting no change"}}, "known_limit": "Against measurements of liquid metals on crystals with a gap, this method's works of separation did worse than predicting no change. They are those of ideal, clean faces, and can be many times the measured ones, above all on diamond, SiC and nitrides.", "warnings": ["Nothing tests how far the two crystals would react in time, or whether this interface could be grown. Other faces, endings or oxygen contents can give very different values."], "substrate": {"formula": "ZrS3", "space_group": "P2_1/m", "lattice_lengths_A": [5.143, 3.637, 9.022], "face": "(001)", "cells_in_the_ending": 1, "outer_planes_before_relaxing": "S₂, Zr at 1.6 Å, S at 2.5 Å", "on_the_relaxed_bare_face": "each element's outermost atom lies at a depth of 0.0 Å for S and 1.6 Å for Zr", "hse06_gap_eV": 1.97, "r2scan_rvv10_gap_without_spin_orbit_coupling_eV": 1.43, "spin_orbit_coupling_included": true, "bare_ionisation_energy_eV": 6.61, "bare_electron_affinity_eV": 4.64}, "film": {"formula": "PdCoO2", "space_group": "R-3m", "lattice_lengths_A": [2.817, 2.817, 17.74], "face": "(0001)", "cells_in_the_ending": 1, "outer_planes_before_relaxing": "Pd, O at 2.0 Å, Co at 3.0 Å", "on_the_relaxed_bare_face": "each element's outermost atom lies at a depth of 0.0 Å for Pd, 2.0 Å for O and 3.0 Å for Co", "note": "The lattice lengths are the unstrained crystal's, and the bare levels the strained film's.", "bare_work_function_eV": 4.55}, "fit": "11 cells of PdCoO₂(0001) on 4 of ZrS₃(001), with [41-50] along [010], in 74.8 Å² and 184 atoms; the film is strained by +2.7% and −3.7% in the plane and +0.4% along its normal", "values": {"electron_barrier_eV": 0.52, "hole_barrier_eV": 1.45, "work_of_separation_J_per_m2": 2.49, "shortest_distance_across_A": 2.25, "interface_dipole_eV": -0.62}, "standard_errors": {}, "definitions": {"electron_barrier_eV": "The substrate's conduction edge less the Fermi level.", "hole_barrier_eV": "The Fermi level less the substrate's valence edge.", "work_of_separation_J_per_m2": "The energy to part the interface into two relaxed slabs, with the film still strained.", "shortest_distance_across_A": "The shortest distance between an atom of the substrate and one of the film.", "interface_dipole_eV": "How far joining raises the film's levels against the substrate's, from where a common vacuum level puts them."}, "search": ["the learned potential PET-MAD, with D3's dispersion, relaxed 32 placings of 2 pairs of endings, and has a work of separation of 2.45 J/m² for this one", "ZrS₃ ends, before relaxing and in one cell of its face, in S₂, Zr at 1.6 Å, S at 2.5 Å", "PdCoO₂ ends, before relaxing and in one cell of its face, in Pd, O at 2.0 Å, Co at 3.0 Å"], "other_endings": [], "bonding": "shortest distance across 2.25 Å (Pd–S, the film's atom first); contacts within 1.17 times their covalent radii and 0.7 Å of both atoms' shortest: Pd–S 13.4 per nm² at 2.25–2.37 Å, Pd–Zr 1.3 per nm² at 3.27 Å", "structure": {"cell_A": [[7.273, 0.0, 0.0], [0.0, 10.286, 0.0], [0.0, 0.0, 50.4]], "symbols": "S S Zr S S Zr S S S S Zr S S Zr S S S S Zr S S Zr S S S S Zr S S Zr S S S S Zr S S Zr S S S S Zr S S Zr S S S S Zr S S Zr S S S S Zr S S Zr S S S S Zr S S Zr S S S S Zr S S Zr S S S S Zr S S Zr S S S S Zr S S Zr S S O Co O Pd O Co O Pd O Co O Pd O Co O Pd O Co O Pd O Co O Pd O Co O Pd O Co O Pd O Co O Pd O Co O Pd O Co O Pd O Co O Pd O Co O Pd O Co O Pd O Co O Pd O Co O Pd O Co O Pd O Co O Pd O Co O Pd O Co O Pd O Co O Pd O Co O Pd", "substrate_atoms": 96, "positions_from_the_learned_potential_A": [[0.91, 5.06, 7.36], [0.9, 1.98, 7.36], [2.73, 0.95, 8.93], [2.73, 3.52, 9.85], [0.91, 0.94, 10.8], [0.91, 3.52, 11.71], [2.73, 2.47, 13.27], [2.73, 4.54, 13.29], [0.91, 1.09, 16.31], [0.91, 3.15, 16.33], [2.73, 2.11, 17.89], [2.73, 4.68, 18.79], [0.91, 2.11, 19.76], [0.91, 4.68, 20.66], [2.73, 3.64, 22.22], [2.73, 0.56, 22.24], [0.91, 2.25, 25.26], [0.91, 4.31, 25.28], [2.73, 3.27, 26.84], [2.69, 0.71, 27.76], [0.89, 3.27, 28.7], [0.91, 0.71, 29.71], [2.65, 4.7, 31.06], [2.75, 2.02, 31.04], [0.91, 10.2, 7.36], [0.9, 7.12, 7.36], [2.73, 6.09, 8.93], [2.73, 8.66, 9.85], [0.91, 6.08, 10.8], [0.91, 8.66, 11.71], [2.73, 7.62, 13.27], [2.73, 9.68, 13.29], [0.91, 6.23, 16.31], [0.91, 8.29, 16.33], [2.73, 7.25, 17.89], [2.73, 9.82, 18.79], [0.91, 7.25, 19.76], [0.91, 9.82, 20.66], [2.73, 8.78, 22.22], [2.73, 5.7, 22.24], [0.91, 7.39, 25.26], [0.91, 9.46, 25.28], [2.73, 8.42, 26.84], [2.76, 5.88, 27.81], [0.93, 8.42, 28.7], [0.91, 5.85, 29.61], [2.85, 9.85, 31.1], [2.79, 7.48, 31.24], [4.55, 5.06, 7.36], [4.54, 1.98, 7.36], [6.36, 0.95, 8.93], [6.36, 3.52, 9.85], [4.54, 0.94, 10.8], [4.55, 3.52, 11.71], [6.36, 2.47, 13.27], [6.36, 4.54, 13.29], [4.55, 1.09, 16.31], [4.55, 3.15, 16.33], [6.36, 2.11, 17.89], [6.36, 4.68, 18.79], [4.55, 2.11, 19.76], [4.55, 4.68, 20.66], [6.36, 3.64, 22.22], [6.36, 0.56, 22.24], [4.55, 2.25, 25.26], [4.55, 4.31, 25.28], [6.36, 3.27, 26.84], [6.41, 0.7, 27.76], [4.54, 3.28, 28.68], [4.55, 0.7, 29.53], [6.3, 4.21, 31.24], [6.25, 1.83, 31.1], [4.55, 10.2, 7.36], [4.54, 7.12, 7.36], [6.36, 6.09, 8.93], [6.36, 8.66, 9.85], [4.54, 6.08, 10.8], [4.55, 8.66, 11.71], [6.36, 7.62, 13.27], [6.36, 9.68, 13.29], [4.55, 6.23, 16.31], [4.55, 8.29, 16.33], [6.36, 7.25, 17.89], [6.36, 9.82, 18.79], [4.55, 7.25, 19.76], [4.55, 9.82, 20.66], [6.36, 8.78, 22.22], [6.36, 5.7, 22.24], [4.55, 7.39, 25.26], [4.55, 9.46, 25.28], [6.36, 8.42, 26.84], [6.34, 5.82, 27.81], [4.55, 8.4, 28.68], [4.55, 5.85, 29.74], [6.36, 9.67, 31.04], [6.45, 7.0, 31.06], [4.52, 2.87, 43.04], [5.6, 1.63, 42.16], [6.68, 0.39, 41.17], [6.69, 0.39, 39.2], [6.69, 0.39, 37.21], [4.45, 2.89, 36.25], [5.52, 1.65, 35.3], [5.66, 1.67, 33.28], [6.5, 4.74, 43.04], [0.31, 3.5, 42.16], [1.39, 2.26, 41.17], [1.4, 2.26, 39.2], [1.4, 2.26, 37.21], [6.44, 4.76, 36.23], [0.27, 3.52, 35.28], [0.2, 3.69, 33.24], [1.87, 3.81, 43.04], [2.96, 2.57, 42.16], [4.03, 1.33, 41.17], [4.04, 1.32, 39.2], [4.05, 1.32, 37.22], [1.82, 3.83, 36.25], [2.89, 2.58, 35.29], [2.92, 2.44, 33.25], [5.84, 7.55, 43.04], [6.92, 6.31, 42.16], [0.72, 5.07, 41.17], [0.73, 5.06, 39.2], [0.74, 5.06, 37.2], [5.78, 7.56, 36.25], [6.85, 6.33, 35.28], [6.74, 6.52, 33.24], [1.21, 6.61, 43.04], [2.3, 5.37, 42.16], [3.37, 4.13, 41.17], [3.38, 4.13, 39.2], [3.39, 4.13, 37.21], [1.14, 6.63, 36.24], [2.22, 5.38, 35.28], [2.36, 5.18, 33.24], [3.86, 5.68, 43.04], [4.94, 4.44, 42.16], [6.01, 3.2, 41.17], [6.02, 3.19, 39.2], [6.03, 3.19, 37.21], [3.79, 5.69, 36.24], [4.85, 4.45, 35.27], [5.0, 4.43, 33.2], [5.18, 0.07, 43.04], [6.26, 9.11, 42.16], [0.06, 7.87, 41.17], [0.07, 7.87, 39.2], [0.08, 7.86, 37.21], [5.11, 0.08, 36.26], [6.18, 9.13, 35.29], [6.18, 9.26, 33.26], [0.55, 9.42, 43.04], [1.64, 8.18, 42.16], [2.71, 6.94, 41.17], [2.72, 6.93, 39.2], [2.72, 6.93, 37.2], [0.48, 9.43, 36.25], [1.53, 8.2, 35.29], [1.62, 8.01, 33.24], [3.2, 8.48, 43.04], [4.28, 7.24, 42.16], [5.35, 6.0, 41.17], [5.36, 6.0, 39.2], [5.37, 5.99, 37.2], [3.13, 8.49, 36.24], [4.23, 7.25, 35.27], [4.1, 7.26, 33.2], [7.16, 1.94, 43.04], [0.97, 0.7, 42.16], [2.05, 9.74, 41.17], [2.06, 9.74, 39.2], [2.06, 9.73, 37.21], [7.1, 1.95, 36.25], [0.9, 0.71, 35.3], [0.91, 0.71, 33.24], [2.54, 1.0, 43.04], [3.62, 10.05, 42.16], [4.69, 8.81, 41.17], [4.7, 8.8, 39.2], [4.7, 8.79, 37.21], [2.47, 1.02, 36.25], [3.56, 10.07, 35.3], [3.44, 10.03, 33.28]], "relaxed_positions_A": [[0.91, 5.06, 7.36], [0.9, 1.98, 7.36], [2.73, 0.95, 8.93], [2.73, 3.52, 9.85], [0.91, 0.94, 10.8], [0.91, 3.52, 11.71], [2.73, 2.47, 13.27], [2.73, 4.54, 13.29], [0.91, 1.09, 16.31], [0.91, 3.15, 16.33], [2.73, 2.11, 17.89], [2.73, 4.68, 18.79], [0.91, 2.11, 19.76], [0.91, 4.68, 20.66], [2.73, 3.64, 22.22], [2.73, 0.56, 22.24], [0.91, 2.25, 25.26], [0.91, 4.31, 25.28], [2.73, 3.27, 26.84], [2.67, 0.71, 27.75], [0.89, 3.27, 28.7], [0.91, 0.7, 29.77], [2.67, 4.64, 31.02], [2.78, 2.0, 31.0], [0.91, 10.2, 7.36], [0.9, 7.12, 7.36], [2.73, 6.09, 8.93], [2.73, 8.66, 9.85], [0.91, 6.08, 10.8], [0.91, 8.66, 11.71], [2.73, 7.62, 13.27], [2.73, 9.68, 13.29], [0.91, 6.23, 16.31], [0.91, 8.29, 16.33], [2.73, 7.25, 17.89], [2.73, 9.82, 18.79], [0.91, 7.25, 19.76], [0.91, 9.82, 20.66], [2.73, 8.78, 22.22], [2.73, 5.7, 22.24], [0.91, 7.39, 25.26], [0.91, 9.46, 25.28], [2.73, 8.42, 26.84], [2.75, 5.87, 27.81], [0.93, 8.42, 28.7], [0.91, 5.85, 29.67], [2.86, 9.86, 31.06], [2.77, 7.48, 31.19], [4.55, 5.06, 7.36], [4.54, 1.98, 7.36], [6.36, 0.95, 8.93], [6.36, 3.52, 9.85], [4.54, 0.94, 10.8], [4.55, 3.52, 11.71], [6.36, 2.47, 13.27], [6.36, 4.54, 13.29], [4.55, 1.09, 16.31], [4.55, 3.15, 16.33], [6.36, 2.11, 17.89], [6.36, 4.68, 18.79], [4.55, 2.11, 19.76], [4.55, 4.68, 20.66], [6.36, 3.64, 22.22], [6.36, 0.56, 22.24], [4.55, 2.25, 25.26], [4.55, 4.31, 25.28], [6.36, 3.27, 26.84], [6.42, 0.7, 27.75], [4.54, 3.3, 28.67], [4.55, 0.7, 29.51], [6.32, 4.21, 31.19], [6.23, 1.83, 31.07], [4.55, 10.2, 7.36], [4.54, 7.12, 7.36], [6.36, 6.09, 8.93], [6.36, 8.66, 9.85], [4.54, 6.08, 10.8], [4.55, 8.66, 11.71], [6.36, 7.62, 13.27], [6.36, 9.68, 13.29], [4.55, 6.23, 16.31], [4.55, 8.29, 16.33], [6.36, 7.25, 17.89], [6.36, 9.82, 18.79], [4.55, 7.25, 19.76], [4.55, 9.82, 20.66], [6.36, 8.78, 22.22], [6.36, 5.7, 22.24], [4.55, 7.39, 25.26], [4.55, 9.46, 25.28], [6.36, 8.42, 26.84], [6.34, 5.82, 27.81], [4.55, 8.4, 28.67], [4.54, 5.85, 29.77], [6.32, 9.69, 31.0], [6.42, 7.06, 31.02], [4.51, 2.86, 42.99], [5.59, 1.62, 42.11], [6.67, 0.38, 41.11], [6.68, 0.37, 39.15], [6.69, 0.37, 37.16], [4.45, 2.88, 36.2], [5.52, 1.63, 35.25], [5.66, 1.67, 33.23], [6.49, 4.73, 42.99], [0.3, 3.49, 42.11], [1.38, 2.25, 41.11], [1.39, 2.24, 39.15], [1.4, 2.24, 37.16], [6.44, 4.74, 36.17], [0.27, 3.5, 35.22], [0.21, 3.68, 33.18], [1.87, 3.8, 42.99], [2.95, 2.55, 42.11], [4.02, 1.31, 41.11], [4.03, 1.31, 39.15], [4.04, 1.31, 37.17], [1.81, 3.81, 36.19], [2.89, 2.57, 35.24], [2.92, 2.41, 33.21], [5.83, 7.54, 42.99], [6.92, 6.29, 42.11], [0.72, 5.05, 41.11], [0.73, 5.05, 39.15], [0.73, 5.05, 37.15], [5.77, 7.54, 36.19], [6.85, 6.32, 35.22], [6.73, 6.52, 33.18], [1.2, 6.6, 42.99], [2.29, 5.36, 42.11], [3.36, 4.12, 41.11], [3.37, 4.11, 39.15], [3.38, 4.12, 37.16], [1.14, 6.61, 36.18], [2.22, 5.37, 35.22], [2.37, 5.16, 33.19], [3.85, 5.67, 42.99], [4.93, 4.42, 42.11], [6.01, 3.18, 41.11], [6.02, 3.18, 39.15], [6.03, 3.18, 37.15], [3.79, 5.68, 36.18], [4.85, 4.43, 35.2], [4.99, 4.43, 33.13], [5.17, 0.06, 42.99], [6.26, 9.1, 42.11], [0.05, 7.86, 41.11], [0.06, 7.85, 39.15], [0.07, 7.85, 37.16], [5.11, 0.07, 36.21], [6.18, 9.12, 35.24], [6.16, 9.27, 33.21], [0.54, 9.41, 42.99], [1.63, 8.16, 42.11], [2.7, 6.92, 41.11], [2.71, 6.92, 39.15], [2.72, 6.91, 37.15], [0.48, 9.42, 36.19], [1.53, 8.18, 35.22], [1.62, 7.99, 33.19], [3.19, 8.47, 42.99], [4.27, 7.23, 42.11], [5.34, 5.99, 41.11], [5.35, 5.98, 39.15], [5.36, 5.97, 37.15], [3.13, 8.48, 36.18], [4.23, 7.24, 35.2], [4.11, 7.25, 33.13], [7.16, 1.93, 42.99], [0.97, 0.68, 42.11], [2.04, 9.73, 41.11], [2.05, 9.72, 39.15], [2.05, 9.71, 37.15], [7.11, 1.93, 36.19], [0.9, 0.7, 35.21], [0.91, 0.69, 33.04], [2.53, 0.99, 42.99], [3.61, 10.03, 42.11], [4.68, 8.79, 41.11], [4.69, 8.79, 39.15], [4.69, 8.78, 37.16], [2.47, 1.0, 36.19], [3.55, 10.05, 35.24], [3.42, 10.01, 33.23]], "largest_force_eV_per_A": 0.051}, "run_times": ["structure search with the learned potential PET-MAD and D3 (184 atoms): 291 s on 16 vCPUs (Intel Xeon).", "r²SCAN+rVV10 potentials and edges of a bulk crystal in our DFT code (8 atoms): 8 s on 16 vCPUs (AMD EPYC).", "HSE06 band edges of a bulk crystal in our DFT code (8 atoms): 9 s on 16 vCPUs (AMD EPYC).", "r²SCAN+rVV10 relaxation of a slab in our DFT code, 3 runs (88 to 184 atoms): 38 to 1,217 s each on 16 vCPUs (AMD EPYC, Intel Xeon).", "r²SCAN+rVV10 single point of a slab in our DFT code (184 atoms): 383 s on 60 vCPUs (Intel Xeon).", "r²SCAN+rVV10 single point of a slab in our DFT code, 2 runs (88 to 96 atoms): 170 to 174 s each on 16 vCPUs (Intel Xeon)."]}